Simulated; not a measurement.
{"reaction": "TiBr4 + AlCl3 → TiBr3Cl + AlBrCl2", "what": "Exchange of ligands in the gas: Br on Ti changes places with Cl on the Al of AlCl3.", "about": "One reaction of two uncharged molecules in the gas. The first is a precursor for atomic layer or chemical vapour deposition, a fragment of one or the product of its earlier exchanges, and the other a co-reactant, etchant, by-product or radical that it may meet. Such reactions run where doses overlap, and are only analogues of those on a surface. The reaction was listed by rule, so the same pair may react faster in another way, and its molecules may never have been made. Each is taken as a monomer, though some, such as BH3 and many of Al's, dimerise. Formulas show which atoms are joined, and no multiple bonds.", "method": {"program": "PySCF 2.15.1, in Gaussian basis sets with density fitting. Elements beyond Kr have scalar-relativistic core potentials, and lighter ones no relativity.", "search": "The learned potential OrbMol-v2 searched each molecule's shapes, conformers and spins. It sought the path from random guesses with the bonds half made, and by drawing the free molecules together, and followed each saddle down on both sides. Isomers of one complex are taken to interconvert freely.", "structures": "The lowest few forms of each molecule and the lowest path's saddles were relaxed in ωB97X-D3(BJ), in def2-TZVP with def2-SVP on C and H. So were that path's intermediates, and the reactants' complex and the deepest one where the potential binds them by over 34 kJ/mol, in one whole spin. That functional also gave the harmonic vibrations (by finite differences), the dipoles, the Mayer bond orders and the Hirshfeld charges, whose free atoms are spherical, spin-restricted Hartree–Fock ones.", "energies": "Single points on those structures in def2-TZVPD, with no counterpoise correction. ωB97M-V is the main method, and each molecule has the spin that is lowest in it. Open shells are unrestricted, and so is a singlet saddle, pair's complex or molecule with a partly filled d shell, where ωB97X-D3(BJ) finds that lower. Those states were tested for stability only in that functional, from which the others start. The d⁰ molecules of Cr, Ru and Os were tested too, unless a doubt says otherwise, but are taken as open shells only where all four functionals prefer that by 8 kJ/mol or more, since exact exchange favours it. Other singlet molecules are restricted and untested. r²SCAN has no exact exchange, and usually puts barriers too low. Spin–orbit coupling is left out, but for the levels of free O, OH and halogen atoms, which are from separate first-order PBE0 runs in our DFT code.", "CCSD(T)": "On restricted Hartree–Fock orbitals with a frozen core, in def2-TZVPP, plus MP2's change on going to def2-QZVPP. It isn't extrapolated to a complete basis. Transition metals' outer s and p shells, and the d shells of Ga to Br and In to I, are correlated in these valence bases with no counterpoise correction, which overbinds their saddles and complexes (by up to 26 kJ/mol, or 39%, in a few tests in MP2).", "thermal_terms": "Ideal gases at 1 bar, of rigid rotors with unscaled harmonic vibrations, each in one conformer. The entropy of modes under about 100 cm⁻¹ is damped by Grimme's formula. All the methods share these terms.", "rates": "Transition-state theory from the free reactants over each saddle, with Eckart's tunnelling. That is in series with their meeting, as hard spheres 5 Å across, and with the products' parting, by detailed balance with such a meeting (or for a single product, with its falling apart at kT/h). They're forward rates, in the limit of high pressure, with any complex in a steady state. An error of 10 kJ/mol changes one eightfold at 300 °C. The shared entropies' error can be tenfold too, and isn't in the spread."}, "known_errors": ["Against measurements on small molecules, ωB97M-V missed three of our five marks. Its reaction enthalpies are off by 7 kJ/mol on average (8%) in 27 cases with no transition metal, which passed, and by 20 (24%) in 14 with one, which missed. Its 16 rates of abstraction are off threefold on average, which passed. Its 12 other rates are off twentyfold, and their changes between like cases by 106%, which missed. The worst are its only two of transition metals: Ti(NMe2)4 with NH3 is ten million times too slow, for no known reason, and Fe(CO)4 with H2, which changes spin, 20,000 times too fast. Its 20 activation energies are off by 7 kJ/mol (42%), which missed. In that order CCSD(T), which lacks that Ti case, is off by 6%, 16%, elevenfold, eightfold and 21%. Four more cases have no calculated rate. Nearly all the rates are of silanes and germanes, and none is of Mo, W, Ru, Rh or Ir, nor of an exchange between centres, a silylation, an addition to an oxo or a transfer of O.", "In 47 random cases with a rate, most of them small, a separate search from other random starts gave one over ten times higher in 1 (2%), by 300,000 times, and over ten times lower in 2.", "DFT refines only the potential's lowest saddle for a stage, unless that fails. "], "molecules": {"TiBr4": {"spin": "singlet", "reacting_bonds": ["Ti–Br 2.30 Å, order 1.24"], "dipole_D": 0.0, "symmetry_number": 12}, "AlCl3": {"spin": "singlet", "reacting_bonds": ["Al–Cl 2.07 Å, order 1.27"], "charges_e": ["Al +0.54"], "dipole_D": 0.0, "symmetry_number": 6}, "TiBr3Cl": {"spin": "singlet", "reacting_bonds": ["Ti–Cl 2.15 Å, order 1.23"], "dipole_D": 0.17, "symmetry_number": 3}, "AlBrCl2": {"spin": "singlet", "reacting_bonds": ["Al–Br 2.22 Å, order 1.27"], "charges_e": ["Al +0.51"], "dipole_D": 0.16, "symmetry_number": 2}}, "reaction_enthalpy_at_298_K_kJ_mol": {"ωB97M-V": 0.6, "PW6B95-D3(BJ)": 2.7, "PBE0-D3(BJ)": 1.3, "r²SCAN-D4": 2.2, "CCSD(T)": 4.5, "range": "3.9 kJ/mol, of values near zero", "signs": "too near zero to tell"}, "of_which_zero_point_kJ_mol": 0.1, "reaction_entropy_at_298_K_J_mol_K": 23.6, "ωB97M-V_reaction_free_energy_at_1_bar_kJ_mol": {"100 °C": -8.3, "200 °C": -10.9, "300 °C": -13.5, "400 °C": -16.1}, "paths": [{"whole_spin": "singlet", "tries": 64, "path": "The lowest found. A lower one may exist.", "stages": [{"no_barrier": "On the potential the free reactants can fall together into an intermediate with both the old and the new bonds with no barrier. ωB97X-D3(BJ) single points at 17 places on that approach, from +1 to -88 kJ/mol over those molecules in their lowest spins, show none over 4 kJ/mol, though one between two of them wouldn't show, and that functional and basis tend to bind more than ωB97M-V does."}, {"no_barrier": "On the potential the free products can fall together into an intermediate with both the old and the new bonds with no barrier. ωB97X-D3(BJ) single points at 21 places on that approach, from +1 to -92 kJ/mol over those molecules in their lowest spins, show none over 4 kJ/mol, though one between two of them wouldn't show, and that functional and basis tend to bind more than ωB97M-V does."}], "lowest_complexes_found": [{"what": "an intermediate with both the old and the new bonds", "enthalpy_over_the_free_reactants_at_298_K_kJ_mol": {"ωB97M-V": -49.0, "PW6B95-D3(BJ)": -58.3, "PBE0-D3(BJ)": -56.6, "r²SCAN-D4": -46.7, "range": "11.6 kJ/mol, 22% of their mean size", "signs": "agree"}, "entropy_at_298_K_J_mol_K": -151.4, "parting": ["Ti–Br 2.57 Å, order 0.69", "Al–Cl 2.20 Å, order 0.77"], "forming": ["Ti–Cl 2.51 Å, order 0.58", "Al–Br 2.38 Å, order 0.71"], "charge_on_the_first_reactants_atoms_e": 0.11}, {"what": "the products' complex", "enthalpy_over_the_free_reactants_at_298_K_kJ_mol": {"ωB97M-V": -51.0, "PW6B95-D3(BJ)": -59.0, "PBE0-D3(BJ)": -57.7, "r²SCAN-D4": -49.1, "range": "9.9 kJ/mol, 18% of their mean size", "signs": "agree"}, "entropy_at_298_K_J_mol_K": -155.1, "parting": ["Ti–Br 4.53 Å, order 0.00", "Al–Cl 2.22 Å, order 0.73"], "forming": ["Ti–Cl 2.46 Å, order 0.63", "Al–Br 2.24 Å, order 1.23"], "other_bonds_between_the_two": ["Ti–Cl 2.48 Å, order 0.61"], "charge_on_the_first_reactants_atoms_e": -0.05}]}], "rates": {"no_saddle": "The methods enter only by the reaction's free energy, so their agreement says nothing of the rate's error.", "°C": [100, 200, 300, 400], "log10_rate_constant_cm3_per_molecule_and_s": {"ωB97M-V": [-9.7, -9.6, -9.6, -9.5], "PW6B95-D3(BJ)": [-9.7, -9.6, -9.6, -9.6], "PBE0-D3(BJ)": [-9.7, -9.6, -9.6, -9.6], "r²SCAN-D4": [-9.7, -9.6, -9.6, -9.6], "CCSD(T)": [-9.8, -9.7, -9.6, -9.6], "range": [0.1, 0.1, 0.0, 0.1]}, "ωB97M-V_log10_chance_per_collision": [0.0, 0.0, 0.0, 0.0], "ωB97M-V_limited_at_300_°C_by": "the reactants' meeting, so this is only a ceiling, and the need to line up can make the real rate far lower"}, "run_times": ["search over shapes, conformers and spins, with the learned potential OrbMol-v2, 4 runs (4 to 5 atoms): 13 to 21 s each on 4 vCPUs (AMD EPYC, Intel Xeon).", "ωB97X-D3(BJ) relaxations and vibrations, and single points in four functionals, in PySCF, 3 runs (4 to 5 atoms): 91 to 581 s each on 8 vCPUs (AMD EPYC).", "ωB97X-D3(BJ) relaxations and vibrations, and single points in four functionals, in PySCF (4 atoms): 68 s on 4 vCPUs (AMD EPYC).", "search for a reaction's path, with the learned potential OrbMol-v2 (9 atoms): 200 s on 16 vCPUs (AMD EPYC).", "ωB97X-D3(BJ) single points along a path, in PySCF, 2 runs (9 atoms): 651 to 1,091 s each on 16 vCPUs (AMD EPYC).", "ωB97X-D3(BJ) relaxation of a complex, its vibrations, and single points in four functionals, in PySCF, 3 runs (9 atoms): 2,015 to 2,901 s each on 16 vCPUs (AMD EPYC).", "CCSD(T) in a triple-zeta basis, and MP2 in that and a quadruple-zeta one, in PySCF, 2 runs (5 atoms): 843 to 996 s each on 16 vCPUs (AMD EPYC, Intel Xeon).", "CCSD(T) in a triple-zeta basis, and MP2 in that and a quadruple-zeta one, in PySCF (4 atoms): 81 s on 4 vCPUs (AMD EPYC).", "CCSD(T) in a triple-zeta basis, and MP2 in that and a quadruple-zeta one, in PySCF (4 atoms): 89 s on 8 vCPUs (AMD EPYC)."]}